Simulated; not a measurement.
{"material": "amorphous Si₇₃Ta₁₄Al₁₃ oxynitride with 27% N", "family": "silicate, aluminate and oxynitride glasses", "design": {"Al": 13, "Mg": 0, "Sr": 0, "La": 0, "Y": 0, "Sc": 0, "Ta": 14, "Ti": 0, "nitrogen": 27}, "nominal_atomic_percent": {"Si": 26.39, "Ta": 5.06, "Al": 4.7, "O": 46.61, "N": 17.24}, "method": "One small cell of this glass, which a learned potential quenched from the melt. r²SCAN in the DFT code relaxed the atoms without spin, in a cell whose volume the potential had set, and HSE06 was run on the result. A gap lies between a cell's highest filled and lowest empty levels at Γ, so tail and defect states count. The formation energy is from the elements' crystals and O₂ and N₂ molecules, with no correction. The quench is many orders of magnitude faster than any real melt's, and the glass has no hydrogen or pores, so a deposited film may be denser or lighter. This composition may crystallise, unmix or lose nitrogen when it is really melted.", "check_against_measurements": "None of these values has been checked against measurements.", "atoms_in_the_cell": {"Al": 4, "N": 14, "O": 37, "Si": 21, "Ta": 4}, "shows_crystalline_order": false, "formation_energy_ev_per_atom": -2.337, "r2scan_gap_ev": 2.511, "hse06_gap_ev": 3.49, "relaxation": {"converged": true, "steps": 8, "energy_change_ev": -0.195, "largest_force_left_ev_per_angstrom": 0.04}, "structure_from_the_learned_potential": {"cubic_cell_side_angstrom": 10.274, "positions_angstrom": {"Al": [[4.551, 9.999, 6.937], [0.508, 0.211, 2.521], [7.382, 5.048, 6.754], [5.867, 6.473, 9.196]], "N": [[9.112, 4.582, 7.148], [4.456, 5.176, 5.747], [6.997, 5.789, 4.981], [4.256, 4.518, 2.995], [4.429, 0.076, 3.926], [7.091, 4.64, 2.644], [6.201, 3.592, 7.081], [5.85, 0.826, 6.27], [7.131, 5.753, 0.177], [7.729, 7.439, 2.583], [1.496, 0.352, 4.077], [0.943, 6.668, 2.862], [1.514, 4.987, 8.093], [0.708, 9.069, 1.336]], "O": [[4.788, 10.011, 8.665], [0.492, 9.485, 6.59], [0.684, 5.999, 5.63], [1.397, 4.058, 2.79], [6.142, 2.202, 4.001], [2.068, 7.863, 8.067], [8.726, 0.395, 0.251], [3.146, 8.308, 2.108], [3.203, 2.622, 1.487], [6.991, 1.459, 8.739], [6.472, 6.42, 7.49], [0.926, 1.448, 1.359], [9.353, 7.972, 4.556], [4.931, 7.642, 3.924], [3.414, 3.142, 7.323], [5.391, 9.376, 1.749], [1.859, 6.668, 0.405], [9.354, 5.29, 3.764], [0.129, 9.449, 9.021], [9.95, 7.11, 7.713], [1.799, 8.118, 4.888], [4.192, 7.407, 9.666], [8.882, 7.968, 0.189], [9.394, 2.466, 8.954], [6.388, 8.084, 10.118], [2.944, 0.194, 6.062], [7.025, 9.662, 4.243], [0.771, 2.648, 7.028], [9.48, 4.793, 1.292], [4.66, 8.285, 6.597], [7.69, 2.918, 0.584], [3.155, 0.27, 0.322], [8.339, 2.051, 6.579], [3.09, 2.527, 4.189], [9.14, 10.075, 2.958], [2.049, 2.468, 9.407], [4.367, 5.269, 8.549]], "Si": [[4.613, 4.237, 7.178], [8.203, 1.766, 9.809], [9.732, 9.345, 0.213], [9.464, 2.921, 7.391], [2.282, 1.667, 0.541], [0.202, 5.125, 2.558], [7.54, 7.328, 0.797], [7.851, 5.918, 3.495], [3.043, 0.948, 4.424], [2.938, 3.5, 2.83], [0.528, 7.137, 4.474], [6.779, 1.953, 7.174], [1.619, 7.721, 1.693], [8.312, 8.85, 3.548], [1.57, 9.617, 5.424], [0.155, 5.64, 7.123], [7.822, 4.467, 1.085], [5.992, 0.649, 4.575], [1.935, 3.266, 8.003], [0.543, 8.469, 7.849], [4.434, 8.888, 2.994]], "Ta": [[5.34, 6.847, 5.616], [2.638, 6.339, 9.014], [5.708, 4.118, 3.989], [4.554, 9.23, 0.021]]}}, "structure_relaxed_by_dft": {"cubic_cell_side_angstrom": 10.274, "positions_angstrom": {"Al": [[4.56, 9.979, 6.976], [0.484, 0.233, 2.503], [7.378, 5.063, 6.749], [5.879, 6.487, 9.211]], "N": [[9.105, 4.569, 7.141], [4.45, 5.225, 5.766], [6.998, 5.793, 4.985], [4.313, 4.465, 3.001], [4.439, 0.056, 3.939], [7.18, 4.607, 2.687], [6.17, 3.597, 7.027], [5.834, 0.817, 6.287], [7.142, 5.742, 0.19], [7.75, 7.445, 2.59], [1.507, 0.315, 4.04], [0.982, 6.682, 2.832], [1.5, 4.981, 8.113], [0.695, 9.081, 1.33]], "O": [[4.812, 9.995, 8.712], [0.451, 9.499, 6.57], [0.709, 6.003, 5.659], [1.43, 4.061, 2.797], [6.169, 2.174, 4.032], [2.032, 7.861, 8.003], [8.724, 0.387, 0.222], [3.19, 8.337, 2.039], [3.212, 2.59, 1.509], [6.977, 1.515, 8.75], [6.468, 6.435, 7.491], [0.901, 1.474, 1.345], [9.387, 8.011, 4.545], [4.941, 7.623, 3.891], [3.393, 3.151, 7.302], [5.406, 9.414, 1.744], [1.828, 6.719, 0.36], [9.428, 5.398, 3.8], [0.128, 9.428, 9.017], [9.909, 7.101, 7.716], [1.781, 8.096, 4.887], [4.175, 7.407, 9.644], [8.854, 7.969, 0.192], [9.392, 2.459, 8.942], [6.35, 8.075, 10.155], [2.925, 0.173, 6.049], [7.04, 9.642, 4.275], [0.765, 2.633, 7.03], [9.505, 4.792, 1.318], [4.629, 8.284, 6.609], [7.714, 2.916, 0.587], [3.119, 0.256, 0.326], [8.321, 2.05, 6.576], [3.098, 2.498, 4.214], [9.108, 10.098, 2.921], [2.061, 2.475, 9.41], [4.332, 5.268, 8.549]], "Si": [[4.585, 4.258, 7.174], [8.207, 1.774, 9.806], [9.713, 9.329, 0.204], [9.455, 2.906, 7.379], [2.273, 1.672, 0.548], [0.237, 5.14, 2.561], [7.517, 7.322, 0.818], [7.876, 5.93, 3.518], [3.04, 0.914, 4.426], [2.971, 3.473, 2.855], [0.517, 7.097, 4.455], [6.767, 1.956, 7.171], [1.637, 7.755, 1.68], [8.327, 8.86, 3.544], [1.545, 9.6, 5.403], [0.143, 5.632, 7.134], [7.849, 4.455, 1.102], [5.994, 0.628, 4.587], [1.922, 3.26, 8.001], [0.484, 8.473, 7.817], [4.472, 8.885, 2.99]], "Ta": [[5.343, 6.863, 5.631], [2.615, 6.387, 8.977], [5.772, 4.083, 4.003], [4.51, 9.213, 0.059]]}}, "run_times": ["a learned potential's quench at 7 K/ps in LAMMPS, 4 melts to a run, 4 runs (399 to 401 atoms): 4,406 to 8,257 s each on 4 vCPUs (AMD EPYC).", "a learned potential's quench of 6 small cells in LAMMPS (80 atoms): 295 s on 4 vCPUs (AMD EPYC).", "r²SCAN relaxation, 6 runs (78 to 83 atoms): 32 to 97 s each on 16 vCPUs (AMD EPYC, Intel Xeon).", "r²SCAN single point, 6 runs (78 to 83 atoms): 8 to 13 s each on 16 vCPUs (AMD EPYC).", "HSE06 single point, 6 runs (78 to 83 atoms): 14 to 29 s each on 16 vCPUs (AMD EPYC)."]}